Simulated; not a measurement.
{"property": "local vibrational modes of a defect", "host": "bixbyite Y₂O₃", "formula": "Y2O3", "defect": "N on a site of O", "symbol": "N_O", "charge": "+4", "space_group_of_the_host": "Ia-3", "series": ["Local modes of an atom on a site of O in bixbyite Y₂O₃", "Local modes of N_O in bixbyite Y₂O₃, by charge", "Local modes of N_O(+4) across hosts"], "method": "Every value is calculated by DFT, and not measured, in the plane-wave PAW program VASP 6.6.1, and is in the meta-GGA r²SCAN unless it's under another method's name. The cell has 80 sites, on the lattice of r²SCAN in our DFT code, with one mean-value k-point, a cutoff of 500 eV and the PAW files N_GW_new, O_GW_new and Y_sv. Its charge has a uniform background, and its forces no correction for that. Each run began with a rough one in PBEsol, from neutral atoms, whose mismatch in charge can set off a BRMIX warning there. The form and spin that it starts from were the lowest at this charge in HSE06, in a search of many sites, shapes and spins in our DFT code, on an earlier build, in which this charge is stable for some Fermi levels. That leaves out states whose carrier spreads into the host's bands. Such a search misses a lower form in about 4% of cases. r²SCAN relaxed that start, and moved the light atom (N#1) by ±0.02 Å along three axes. The other force constants began as the perfect supercell's in r²SCAN, with guessed springs for new bonds. Those that a local mode needs were then calculated, by further moves along it, until at least 95% of it lay along calculated moves. That analysis is by our own code. To compare methods, the screened hybrid HSE06 and the GGAs PBEsol and RPBE were each set to relax the defect in that cell, and to move it there along the highest of those modes, up to three (only the highest of a degenerate set), allowing for a small change in their shape. All keep that one lattice. Each method's own would change its values. There is no dispersion term, spin–orbit coupling, temperature or zero-point expansion of the lattice.", "lab_check": "For modes of heavier atoms, r²SCAN passed a check against 45 measured lines in semiconductors, with none in an oxide. It found no mode for one. Its harmonic values of the rest were 2.0% off on average and 9% at worst, and its changes between defects in one host were 8% off, with the right sign in 269 of the 270 that were over 3%. HSE06 was about 2% off, and PBEsol and RPBE 3 to 4% too low. Over both H and heavier atoms, 45 isotope shifts were 4.6% off. Most of the measured lines were read in abstracts, reviews and tables, and no mode in a gap of the host's bands was among them.", "known_error": "In 95 defects in oxides, nitrides and other crystals with wide gaps, a cell of about twice this size changed local modes by 0.5% on average and 2.6% at most, but for one that relaxed otherwise. A 2×2×2 k-mesh changed those of about 120 defects by 0.2% on average and 3% at most. Harder PAW files at 950 eV changed 115 defects' modes by 0.5% on average and 7% at most. Moving every atom changed three defects' by at most 0.2%. A mode near a band's edge can count as local in one cell and not in another, and one can be missed if it's weakly localised, above all in a gap, or if it lies mostly on a displaced neighbour. Under 1,000 cm⁻¹ HSE06's values, which come from its forces, are now and then rough. ", "definitions": "A local mode here lies outside the perfect crystal's phonon bands (over 1% above their top, or in a gap and 2.5% clear of them), and has at least 30% of its kinetic energy on the light atoms and their neighbours. The defect's other atoms may have modes of their own, which are given apart, and only where they were calculated and lie over 2% above the bands. The point group is that of the atoms within about 3 Å of the defect, to 0.05 Å. Modes that it makes degenerate are given as one, at their mean, since the cell's shape and its k-points can split them, and can lower the point group too. Wavenumbers are harmonic unless they're called anharmonic, and are for each element's commonest isotope. Whether a mode shows in infrared absorption or Raman scattering isn't calculated. A light atom's force constants and own wavenumbers are with every other atom held, along its three principal axes, and aren't lines of a spectrum. Its quartiles are those of the wavenumbers among which its kinetic energy along that axis is shared once all atoms move. Inside the host's bands these are rough, since they rest mostly on the perfect crystal's force constants, and are no sharp lines. A small v is a vacancy.", "structure_in_r²SCAN": {"shape": "One N lies between the sites, with 2 O at 1.37 Å and 4 Y at 2.62 to 3.03 Å. A 4-fold site of O is empty, 2.18 Å from the N.", "point_group": "C1", "atoms_Å": {"N#1": "0.000 0.000 0.000", "O#2": "-0.432 -1.132 -0.630", "O#3": "1.105 0.488 -0.652", "Y#4": "0.476 2.500 0.619", "Y#5": "-2.515 -0.779 0.612", "Y#6": "0.366 -0.390 -2.716", "Y#7": "0.468 -0.452 2.958"}, "largest_force_left_eV/Å": 0.004}, "electrons_in_r²SCAN": {"net_spin_μB": 1, "moments_in_the_atoms'_spheres_μB": {"N#1": 0.52, "O#2": 0.14, "O#3": 0.13}, "least_gap_within_one_spin_at_the_k_point_eV": 2.35, "energies_of_other_net_spins_above_it_unrelaxed_eV": {"3 μB": 3.73}}, "top_of_the_host's_phonon_bands_in_r²SCAN": "619 cm⁻¹, from the force constants of a perfect cell of 160 sites. Those lack the long-range field of the longest longitudinal optical waves, which may lie higher, or in a gap. Without that field a gap among the optical bands can also close, and a mode in it then isn't listed.", "local_modes": [{"r²SCAN_wavenumber_cm⁻¹": 1079, "degeneracy": 1, "lies": "74% above the host's phonon bands", "shares_of_its_kinetic_energy": {"N#1": 0.59, "O#2": 0.23, "O#3": 0.17}, "moves_for_a_longest_of_1": {"N#1": "-0.38 0.48 0.79", "O#2": "-0.06 -0.46 -0.35", "O#3": "0.39 0.06 -0.32"}, "changes_of_bonds_with_those_moves": {"N#1–O#2": 1.21, "N#1–O#3": 0.99, "N#1–Y#4": -0.58, "N#1–Y#5": -0.39, "N#1–Y#6": 0.9, "N#1–Y#7": -0.65}, "direction_of_N#1's_move": "18° from a ⟨111⟩ direction", "isotopes_in_r²SCAN": [{"change": "¹⁵N in place of ¹⁴N at N#1", "wavenumber_cm⁻¹": 1057, "shift_cm⁻¹": -21.4}], "by_method_cm⁻¹": {"r²SCAN": 1079, "HSE06": 1148, "PBEsol": 1063, "RPBE": 1042}, "methods'_range_as_%_of_their_mean": 9.8}, {"r²SCAN_wavenumber_cm⁻¹": 907, "degeneracy": 1, "lies": "47% above the host's phonon bands", "motion": "N#1 moves to and fro between O#2 and O#3, lengthening one distance as it shortens the other: an asymmetric stretch.", "shares_of_its_kinetic_energy": {"N#1": 0.62, "O#3": 0.21, "O#2": 0.15}, "moves_for_a_longest_of_1": {"N#1": "-0.72 -0.69 0.07", "O#2": "0.16 0.40 0.18", "O#3": "0.45 0.17 -0.25"}, "changes_of_bonds_with_those_moves": {"N#1–O#2": -1.23, "N#1–O#3": 1.4, "N#1–Y#4": 0.79, "N#1–Y#5": -0.9}, "direction_of_N#1's_move": "4° from a ⟨110⟩ direction", "isotopes_in_r²SCAN": [{"change": "¹⁵N in place of ¹⁴N at N#1", "wavenumber_cm⁻¹": 889, "shift_cm⁻¹": -18.8}], "by_method_cm⁻¹": {"r²SCAN": 907, "HSE06": 1009, "PBEsol": 919, "RPBE": 878}, "methods'_range_as_%_of_their_mean": 14.0}, {"r²SCAN_wavenumber_cm⁻¹": 693, "degeneracy": 1, "lies": "12% above the host's phonon bands", "motion": "It's mostly a motion of other atoms, with under a tenth of its kinetic energy on N#1.", "shares_of_its_kinetic_energy": {"O#2": 0.45, "O#3": 0.45, "N#1": 0.06}, "moves_for_a_longest_of_1": {"N#1": "0.17 -0.18 -0.31", "O#2": "-0.75 -0.57 0.34", "O#3": "0.56 0.76 0.31"}, "changes_of_bonds_with_those_moves": {"N#1–O#2": 0.32, "N#1–O#3": 0.35, "N#1–Y#4": 0.21, "N#1–Y#5": 0.17, "N#1–Y#6": -0.32, "N#1–Y#7": 0.26}, "isotopes_in_r²SCAN": [{"change": "¹⁵N in place of ¹⁴N at N#1", "wavenumber_cm⁻¹": 692, "shift_cm⁻¹": -1.5}], "by_method_cm⁻¹": {"r²SCAN": 693, "HSE06": 718, "PBEsol": 680, "RPBE": 672}, "methods'_range_as_%_of_their_mean": 6.6}], "light_atoms_in_r²SCAN": [{"atom": "N#1", "neighbours_Å": {"O#2": 1.365, "O#3": 1.372, "Y#4": 2.619, "Y#5": 2.703, "Y#6": 2.768, "Y#7": 3.029}, "principal_axes": [{"axis": "-0.38 0.48 0.79", "force_constant_eV/Å²": 38.8, "own_wavenumber_cm⁻¹": 868, "quartiles_cm⁻¹": [340, 1080, 1080]}, {"axis": "0.72 0.69 -0.07", "force_constant_eV/Å²": 27.1, "own_wavenumber_cm⁻¹": 726, "quartiles_cm⁻¹": [170, 910, 910]}, {"axis": "-0.58 0.54 -0.61", "force_constant_eV/Å²": 2.17, "own_wavenumber_cm⁻¹": 205, "quartiles_cm⁻¹": [180, 200, 200]}]}], "bonds_by_method_Å": {"mean from N#1 to O#2 and O#3": {"r²SCAN": 1.369, "HSE06": 1.35, "PBEsol": 1.367, "RPBE": 1.381}}, "host_crystal": {"primitive_cell_Å": ["5.3045 5.3045 5.3045", "5.3045 -5.3045 -5.3045", "-5.3045 5.3045 -5.3045"], "supercell_matrices": {"80 sites": [[1, 0, 1], [0, 1, 1], [-1, -1, 0]]}}, "run_times": ["r²SCAN relaxation, force constants and local modes, in VASP, in the small cell (80 atoms): 6,293 s on 16 vCPUs (AMD EPYC).", "HSE06 relaxation and displacements, in VASP, in the small cell (80 atoms): 5,394 s on 32 vCPUs (Intel Xeon).", "PBEsol relaxation and displacements, in VASP, in the small cell (80 atoms): 2,122 s on 16 vCPUs (AMD EPYC).", "RPBE relaxation and displacements, in VASP, in the small cell (80 atoms): 1,490 s on 16 vCPUs (AMD EPYC).", "r²SCAN single point at another spin, in VASP, in the small cell (80 atoms): 333 s on 16 vCPUs (Intel Xeon)."]}